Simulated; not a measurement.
{"material": "Fm-3m NbN(100) on I4₁/amd YPO₄(110)", "family": "metals on semiconductors and insulators", "design": {"substrate": "YPO4", "film": "NbN", "fit": 1}, "method": "One abrupt interface between two stoichiometric slabs in vacuum, at 0 K, with the film strained to the substrate. Indices are on the axes of each space group's standard setting. Each crystal was relaxed beforehand in r²SCAN+rVV10 in VASP. The learned potential PET-MAD ranked its faces and endings, and with D3 chose the arrangement, and but for magnetic metals and some other magnets set the film's thinning and inner displacements and each slab's far face, which DFT holds as they are. r²SCAN+rVV10 in our DFT code (PAW, 480 eV, dipole correction) relaxed up to 6 Å on each side of the interface, and the same atoms of each slab alone, for up to three pairs of endings. The values are those of the pair with the highest work of separation less the cost of its two cuts, which is the potential's less what the bare slabs gain in DFT. Band edges are those of the unstrained bulk crystals in HSE06, plus any spin–orbit shift from r²SCAN in VASP, lined up by the atoms' potentials in each slab's middle, and followed to the interface along any field there.", "check_against_measurements": {"summary": "The barriers were compared with published measurements on 249 pairs, whatever face was measured and with a pair's two barriers related by its measured gap, and were 0.45 eV off for electrons and 0.53 for holes (root mean square), with the largest misses on wide gaps. Their differences between two substrates under one metal beat predicting none, though for electrons only narrowly without the gaps of over 5 eV, but those between two metals on one substrate didn't: they were 0.44 eV off against 0.38, though 70% of those measured at 0.2 eV or more had the right sign. The works were compared with those of 62 pairs, mostly from liquid drops on ceramics or glass and then raised by 28% (the median by which the solid metals' calculated surface energies exceed their liquids' measured surface tensions), and were 0.76 J/m² too high on average, most of all on nitrides, SiC and diamond, and their differences were worse than predicting none (1.04 against 0.54 J/m²). The dipole is unchecked. Where two metals' barriers were calculated to differ by 0.65 eV or more, the measured difference was typically a third of that, so a ranking of metals is the calculation's, and may not hold in real contacts. The 25 electron barriers that were calculated at 0.6 eV or less, with 1.5 eV or more for holes, were 0.5 eV too low on average. About a fifth of the library was added after this comparison: most of its magnets, ordered alloys and semimetals, every crystal of over 24 atoms, and those with Pr, Nd or a noble gas. Eleven electron barriers with those metals, seven of them Cr's, were then 0.77 eV off, or 0.43 without Cr on BN, which was 2.2 eV too low. Three more were stopped unfinished.", "properties": {"electron barrier": {"bar": "missed, with an error in a change of substrate of 0.63 eV, against a bar of 0.40 and 1.31 for predicting no change", "least_change_taken_as_resolved": "0.65 eV"}, "hole barrier": {"bar": "missed, with an error in a change of substrate of 0.80 eV, against a bar of 0.40 and 1.71 for predicting no change", "least_change_taken_as_resolved": "0.8 eV"}}, "failed": {"a barrier's change between two metals on one substrate": "an error of 0.44 eV, against a bar of 0.40 and 0.38 for predicting no change", "work of separation": "an error in a change of 1.04 J/m², against a bar of 0.45 and 0.54 for predicting no change"}}, "known_limit": "Against measurements of liquid metals on crystals with a gap, this method's works of separation did worse than predicting no change. They are those of ideal, clean faces, and can be many times the measured ones, above all on diamond, SiC and nitrides.", "warnings": ["Nothing tests how far the two crystals would react in time, or whether this interface could be grown. Other faces, endings or oxygen contents can give very different values."], "substrate": {"formula": "YPO4", "space_group": "I4_1/amd", "lattice_lengths_A": [6.861, 6.861, 6.022], "face": "(110)", "cells_in_the_ending": 1, "outer_planes_before_relaxing": "O₂, YP at 0.9 Å, O₂ at 1.7 Å, O₂ at 2.4 Å", "on_the_relaxed_bare_face": "each element's outermost atom lies at a depth of 0.0 Å for O, 0.8 Å for P and 1.0 Å for Y", "hse06_gap_eV": 7.87, "r2scan_rvv10_gap_without_spin_orbit_coupling_eV": 6.61, "spin_orbit_coupling_included": true, "bare_ionisation_energy_eV": 8.97, "bare_electron_affinity_eV": 1.1}, "film": {"formula": "NbN", "space_group": "Fm-3m", "lattice_lengths_A": [4.404, 4.404, 4.404], "face": "(100)", "cells_in_the_ending": 1, "outer_planes_before_relaxing": "NbN, NbN at 2.2 Å", "on_the_relaxed_bare_face": "each element's outermost atom lies at a depth of 0.0 Å for N and 0.4 Å for Nb", "note": "The lattice lengths are the unstrained crystal's, and the bare levels the strained film's.", "bare_work_function_eV": 3.12}, "fit": "6 cells of NbN(100) on 2 of YPO₄(110), with [011] along [001], in 58.4 Å² and 168 atoms; the film is strained by +3.9% and −3.3% in the plane and +0.2% along its normal", "values": {"electron_barrier_eV": 2.31, "hole_barrier_eV": 5.56, "work_of_separation_J_per_m2": 0.97, "shortest_distance_across_A": 2.32, "interface_dipole_eV": -0.3}, "standard_errors": {}, "definitions": {"electron_barrier_eV": "The substrate's conduction edge less the Fermi level.", "hole_barrier_eV": "The Fermi level less the substrate's valence edge.", "work_of_separation_J_per_m2": "The energy to part the interface into two relaxed slabs, with the film still strained.", "shortest_distance_across_A": "The shortest distance between an atom of the substrate and one of the film.", "interface_dipole_eV": "How far joining raises the film's levels against the substrate's, from where a common vacuum level puts them."}, "search": ["the learned potential PET-MAD, with D3's dispersion, relaxed 32 placings, and has a work of separation of 0.95 J/m² for this one", "YPO₄ ends, before relaxing and in one cell of its face, in O₂, YP at 0.9 Å, O₂ at 1.7 Å, O₂ at 2.4 Å", "NbN ends, before relaxing and in one cell of its face, in NbN, NbN at 2.2 Å"], "other_endings": [], "bonding": "shortest distance across 2.32 Å (Nb–O, the film's atom first); contacts within 1.17 times their covalent radii and 0.7 Å of both atoms' shortest: Nb–O 6.8 per nm² at 2.32–2.44 Å, N–Y 1.7 per nm² at 2.53 Å", "structure": {"cell_A": [[3.175, 5.117, 0.0], [-8.244, 5.117, 0.0], [0.0, 0.0, 46.08]], "symbols": "O O Y P O O O O Y P O O O O Y P O O O O Y P O O O O Y P O O O O Y P O O O O Y P O O O O Y P O O O O Y P O O O O Y P O O O O Y P O O O O Y P O O O O Y P O O O O Y P O O O O Y P O O O O Y P O O Nb N Nb N Nb N Nb N Nb N Nb N Nb N Nb N Nb N Nb N Nb N Nb N Nb N Nb N Nb N Nb N Nb N Nb N Nb N Nb N Nb N Nb N Nb N Nb N Nb N Nb N Nb N Nb N Nb N Nb N Nb N Nb N Nb N Nb N Nb N Nb N", "substrate_atoms": 96, "positions_from_the_learned_potential_A": [[-3.74, 6.37, 7.02], [-1.32, 3.86, 7.01], [-5.39, 5.11, 8.02], [-1.27, 2.56, 7.81], [-5.08, 7.4, 8.7], [0.0, 2.84, 8.72], [-7.0, 5.46, 9.53], [1.93, 4.77, 9.53], [1.59, 2.56, 10.34], [-0.0, 0.0, 10.37], [-0.21, 1.26, 11.22], [-4.86, 8.97, 11.22], [0.53, 3.85, 11.94], [-5.6, 6.38, 11.94], [-1.27, 2.56, 12.8], [-5.39, 5.12, 12.8], [-0.91, 4.75, 13.65], [-4.16, 5.48, 13.65], [-5.43, 8.04, 14.37], [0.36, 2.19, 14.37], [-0.0, 0.0, 15.22], [1.59, 2.56, 15.22], [1.37, 3.82, 16.07], [-6.44, 6.41, 16.07], [-3.58, 6.41, 16.8], [-1.49, 3.82, 16.8], [-5.39, 5.12, 17.65], [-1.27, 2.56, 17.65], [-5.03, 7.31, 18.5], [-0.04, 2.92, 18.5], [-7.02, 5.48, 19.22], [1.95, 4.75, 19.22], [1.59, 2.56, 20.07], [-0.0, 0.0, 20.07], [-0.21, 1.25, 20.95], [-4.86, 8.98, 20.95], [0.58, 3.82, 21.72], [-5.64, 6.41, 21.72], [-1.24, 2.53, 22.48], [-5.43, 5.13, 22.54], [-0.88, 4.74, 23.39], [-4.19, 5.49, 23.39], [-5.39, 8.04, 24.2], [0.33, 2.18, 24.2], [3.17, 5.12, 25.03], [-6.65, 7.67, 25.02], [1.34, 3.86, 25.8], [-6.4, 6.35, 25.8], [-1.21, 1.25, 7.02], [-3.85, 8.97, 7.01], [0.32, 5.11, 8.02], [-3.8, 7.67, 7.81], [-2.54, 2.28, 8.7], [-2.53, 7.95, 8.72], [-1.29, 5.46, 9.53], [-3.78, 4.77, 9.53], [-4.12, 2.56, 10.34], [-2.54, 5.12, 10.37], [-2.74, 6.38, 11.22], [-2.33, 3.85, 11.22], [-5.18, 3.85, 11.94], [0.11, 6.38, 11.94], [-3.8, 7.67, 12.8], [0.32, 5.12, 12.8], [-6.62, 4.75, 13.65], [1.55, 5.48, 13.65], [-2.89, 2.92, 14.37], [-2.17, 7.31, 14.37], [-2.53, 5.12, 15.22], [-0.95, 7.67, 15.22], [-4.34, 3.82, 16.07], [-0.73, 6.41, 16.07], [-1.05, 1.3, 16.8], [-4.02, 8.94, 16.8], [0.32, 5.12, 17.65], [-3.8, 7.67, 17.65], [-2.49, 2.19, 18.5], [-2.57, 8.04, 18.5], [-1.31, 5.48, 19.22], [-3.76, 4.75, 19.22], [-0.95, 7.67, 20.07], [-2.53, 5.12, 20.07], [-2.75, 6.37, 20.95], [-2.32, 3.86, 20.96], [-5.2, 3.89, 21.68], [0.13, 6.35, 21.68], [-3.83, 7.7, 22.48], [0.36, 5.1, 22.54], [-6.65, 4.77, 23.4], [1.58, 5.47, 23.4], [-2.86, 2.81, 24.09], [-2.21, 7.43, 24.09], [-2.53, 5.12, 24.8], [-4.12, 2.57, 24.94], [-4.09, 3.85, 25.81], [-0.97, 6.41, 25.81], [-4.14, 6.14, 38.8], [-6.31, 5.71, 39.07], [-6.31, 5.71, 36.88], [-4.14, 6.13, 36.69], [-4.14, 6.13, 34.53], [-6.31, 5.7, 34.53], [-6.08, 5.45, 32.4], [-3.94, 6.0, 32.29], [-4.01, 5.9, 30.01], [-6.19, 5.67, 30.17], [-6.11, 5.57, 28.01], [-3.95, 6.05, 27.81], [-1.39, 4.43, 38.8], [-3.56, 4.0, 39.07], [-3.56, 4.0, 36.88], [-1.39, 4.42, 36.69], [-1.39, 4.42, 34.53], [-3.56, 4.0, 34.53], [-3.24, 3.89, 32.44], [-1.12, 4.26, 32.26], [-1.15, 4.39, 29.96], [-3.28, 3.84, 30.21], [-3.52, 3.91, 28.03], [-1.17, 4.23, 27.73], [1.35, 2.73, 38.8], [-0.81, 2.3, 39.07], [-0.81, 2.3, 36.88], [1.36, 2.72, 36.69], [1.35, 2.72, 34.53], [-0.81, 2.29, 34.53], [-0.49, 2.19, 32.41], [-6.52, 7.61, 32.38], [1.54, 2.73, 30.19], [-0.63, 2.18, 30.18], [-0.62, 2.19, 28.12], [-6.65, 7.66, 28.09], [-5.73, 3.58, 38.8], [-4.72, 8.27, 39.07], [-4.72, 8.26, 36.88], [-5.73, 3.57, 36.69], [-5.73, 3.57, 34.53], [-4.72, 8.26, 34.53], [-4.39, 8.18, 32.44], [-5.38, 3.35, 32.32], [-5.49, 3.57, 30.09], [-4.47, 8.09, 30.21], [-4.45, 8.16, 28.12], [-2.38, 8.5, 27.92], [-2.98, 1.87, 38.8], [-1.97, 6.56, 39.07], [-1.97, 6.56, 36.88], [-2.98, 1.87, 36.69], [-2.98, 1.86, 34.53], [-1.97, 6.56, 34.53], [-1.75, 6.33, 32.42], [-2.71, 1.7, 32.33], [0.31, 6.81, 30.06], [-1.88, 6.48, 30.18], [-1.55, 6.34, 28.01], [-2.68, 1.74, 27.9], [-0.23, 0.17, 38.8], [0.77, 4.86, 39.07], [0.78, 4.85, 36.88], [-0.23, 0.16, 36.69], [-0.23, 0.16, 34.53], [0.77, 4.85, 34.53], [1.02, 4.62, 32.41], [-0.02, 0.04, 32.25], [3.12, 5.11, 29.95], [0.97, 4.8, 30.2], [1.01, 4.61, 28.01], [-0.05, 0.04, 27.64]], "relaxed_positions_A": [[-3.74, 6.37, 7.02], [-1.32, 3.86, 7.01], [-5.39, 5.11, 8.02], [-1.27, 2.56, 7.81], [-5.08, 7.4, 8.7], [0.0, 2.84, 8.72], [-7.0, 5.46, 9.53], [1.93, 4.77, 9.53], [1.59, 2.56, 10.34], [-0.0, 0.0, 10.37], [-0.21, 1.26, 11.22], [-4.86, 8.97, 11.22], [0.53, 3.85, 11.94], [-5.6, 6.38, 11.94], [-1.27, 2.56, 12.8], [-5.39, 5.12, 12.8], [-0.91, 4.75, 13.65], [-4.16, 5.48, 13.65], [-5.43, 8.04, 14.37], [0.36, 2.19, 14.37], [0.0, 0.0, 15.22], [1.59, 2.56, 15.22], [1.37, 3.82, 16.07], [-6.44, 6.41, 16.07], [-3.58, 6.41, 16.8], [-1.49, 3.82, 16.8], [-5.39, 5.12, 17.65], [-1.27, 2.56, 17.65], [-5.03, 7.31, 18.5], [-0.04, 2.92, 18.5], [-7.02, 5.48, 19.22], [1.95, 4.75, 19.22], [1.59, 2.56, 20.07], [0.0, 0.0, 20.07], [-0.21, 1.26, 20.92], [-4.85, 8.97, 20.92], [0.56, 3.83, 21.69], [-5.62, 6.4, 21.67], [-1.25, 2.53, 22.5], [-5.41, 5.13, 22.52], [-0.91, 4.75, 23.36], [-4.17, 5.48, 23.36], [-5.39, 8.08, 24.12], [0.34, 2.18, 24.14], [3.2, 5.12, 25.05], [-6.64, 7.68, 24.96], [1.34, 3.87, 25.73], [-6.34, 6.36, 25.7], [-1.21, 1.25, 7.02], [-3.85, 8.97, 7.01], [0.32, 5.11, 8.02], [-3.8, 7.67, 7.81], [-2.54, 2.28, 8.7], [-2.53, 7.95, 8.72], [-1.29, 5.46, 9.53], [-3.78, 4.77, 9.53], [-4.12, 2.56, 10.34], [-2.54, 5.12, 10.37], [-2.74, 6.38, 11.22], [-2.33, 3.85, 11.22], [-5.18, 3.85, 11.94], [0.11, 6.38, 11.94], [-3.8, 7.67, 12.8], [0.32, 5.12, 12.8], [-6.62, 4.75, 13.65], [1.55, 5.48, 13.65], [-2.89, 2.92, 14.37], [-2.17, 7.31, 14.37], [-2.53, 5.12, 15.22], [-0.95, 7.67, 15.22], [-4.34, 3.82, 16.07], [-0.73, 6.41, 16.07], [-1.05, 1.3, 16.8], [-4.02, 8.94, 16.8], [0.32, 5.12, 17.65], [-3.8, 7.67, 17.65], [-2.49, 2.19, 18.5], [-2.57, 8.04, 18.5], [-1.31, 5.48, 19.22], [-3.76, 4.75, 19.22], [-0.95, 7.67, 20.07], [-2.53, 5.12, 20.07], [-2.75, 6.38, 20.93], [-2.31, 3.85, 20.93], [-5.18, 3.87, 21.65], [0.11, 6.36, 21.66], [-3.82, 7.7, 22.49], [0.34, 5.11, 22.53], [-6.64, 4.76, 23.36], [1.56, 5.48, 23.38], [-2.87, 2.82, 24.08], [-2.23, 7.42, 24.07], [-2.55, 5.1, 24.88], [-4.14, 2.55, 24.92], [-4.15, 3.81, 25.8], [-0.96, 6.38, 25.77], [-4.18, 6.09, 38.77], [-6.34, 5.66, 39.03], [-6.34, 5.66, 36.84], [-4.17, 6.09, 36.66], [-4.17, 6.08, 34.5], [-6.34, 5.66, 34.5], [-6.14, 5.4, 32.34], [-3.98, 5.97, 32.27], [-4.05, 5.86, 30.02], [-6.28, 5.59, 30.1], [-6.0, 5.64, 28.0], [-3.81, 5.96, 27.68], [-1.43, 4.39, 38.77], [-3.59, 3.96, 39.03], [-3.59, 3.96, 36.84], [-1.42, 4.38, 36.66], [-1.43, 4.38, 34.5], [-3.59, 3.95, 34.5], [-3.2, 3.84, 32.44], [-1.08, 4.19, 32.18], [-1.31, 4.3, 29.94], [-3.33, 3.77, 30.21], [-3.48, 3.88, 28.02], [-1.17, 4.21, 27.64], [1.32, 2.68, 38.77], [-0.85, 2.25, 39.03], [-0.84, 2.25, 36.84], [1.32, 2.68, 36.66], [1.32, 2.67, 34.5], [-0.85, 2.25, 34.5], [-0.55, 2.08, 32.42], [-6.62, 7.61, 32.3], [1.55, 2.7, 30.12], [-0.65, 2.13, 30.09], [-0.69, 2.15, 28.03], [-6.73, 7.62, 27.96], [-5.76, 3.53, 38.77], [-4.75, 8.22, 39.03], [-4.75, 8.22, 36.84], [-5.76, 3.53, 36.66], [-5.76, 3.53, 34.5], [-4.75, 8.22, 34.5], [-4.42, 8.17, 32.38], [-5.39, 3.31, 32.32], [-5.48, 3.53, 30.16], [-4.48, 8.08, 30.13], [-4.52, 7.96, 28.08], [-2.38, 8.48, 28.0], [-3.02, 1.83, 38.77], [-2.01, 6.52, 39.03], [-2.0, 6.51, 36.84], [-3.01, 1.82, 36.66], [-3.01, 1.82, 34.5], [-2.01, 6.51, 34.5], [-1.75, 6.24, 32.41], [-2.77, 1.67, 32.27], [0.31, 6.76, 30.03], [-1.88, 6.41, 30.18], [-1.52, 6.29, 28.03], [-2.69, 1.71, 27.82], [-0.27, 0.12, 38.77], [0.74, 4.81, 39.03], [0.74, 4.81, 36.84], [-0.26, 0.12, 36.66], [-0.27, 0.12, 34.5], [0.74, 4.81, 34.5], [1.06, 4.63, 32.41], [-0.05, 0.0, 32.16], [2.99, 5.07, 29.92], [0.82, 4.72, 30.18], [1.08, 4.56, 27.97], [0.03, -0.05, 27.58]], "largest_force_eV_per_A": 0.069}, "run_times": ["structure search with the learned potential PET-MAD and D3 (168 atoms): 622 s on 16 vCPUs (AMD EPYC).", "r²SCAN+rVV10 potentials and edges of a bulk crystal in our DFT code (12 atoms): 15 s on 16 vCPUs (Intel Xeon).", "HSE06 band edges of a bulk crystal in our DFT code (12 atoms): 9 s on 16 vCPUs (AMD EPYC).", "r²SCAN+rVV10 relaxation of a slab in our DFT code, 4 runs (72 to 168 atoms): 68 to 1,457 s each on 16 vCPUs (AMD EPYC, Intel Xeon).", "r²SCAN+rVV10 single point of a slab in our DFT code, 3 runs (72 to 168 atoms): 55 to 372 s each on 16 vCPUs (AMD EPYC, Intel Xeon)."]}